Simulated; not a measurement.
{"formula": "Y6Mg23As", "space_group": "Fm-3m", "property": "plasma frequency and Fermi velocity", "method": {"name": "r²SCAN", "program": "The DFT code and BoltzTraP2 26.3.1", "known_error": "In our tests on 28 metals, its plasma frequencies missed the measured ones by 13% in the median and were mostly too high, most of all in the magnets Fe and FeSn, at 1.7 and 2.6 times the measured."}, "notes": ["BoltzTraP2 interpolated the bands from 1330 irreducible k-points. The sums over the Fermi surface are at 300 K, without spin–orbit coupling. The plasma frequency is Drude's, unscreened. All electrons are taken to have one mean free path λ, which isn't calculated. Correlations that make electrons heavier are left out."], "structure": {"cell": {"a": 14.283}, "sites": [["Y", "24e", 0.2996, 0, 0], ["Mg", "4a", 0, 0, 0], ["Mg", "24d", 0, 0.25, 0.25], ["Mg", "32f", 0.1211, 0.1211, 0.1211], ["Mg", "32f", 0.3304, 0.3304, 0.3304], ["As", "4b", 0.5, 0.5, 0.5]], "relaxed_in": "r²SCAN", "starting_structure": "a guess, made by putting other elements into another crystal's structure, and relaxing or resizing it with learned potentials"}, "values": {"plasma_frequency_eV": 2.59, "rms_fermi_velocity_1e5_m_per_s": 3.16, "resistivity_times_mean_free_path_1e-16_ohm_m2": 26.6}, "ground_state": {"method": "r²SCAN", "program": "dft", "energy_above_hull_meV_per_atom": 0, "magnetic_order": "none"}, "notes_on_the_results": {"notes": ["On their own k-mesh, these sums have 0.62 states per eV and atom at the Fermi level."]}, "run_times": {"this_property": ["r²SCAN single point with band energies, 14 runs (30 atoms, 4×4×4 k-mesh): from 9 s (bands at 20 k-points) to 3.4 min (bands at 665 k-points) on 16 vCPUs, summing to 20 min.", "BoltzTraP2, band interpolation and Boltzmann transport, 7 runs (30 atoms, 11 bands): from 3 s (10 irreducible k-points) to 49 s (1,330 irreducible k-points) on 4 vCPUs (AMD EPYC), summing to 82 s.", "Together these used 5.4 vCPU-hours."]}}